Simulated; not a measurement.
{"formula": "CaLa3Co8P8", "space_group": "P4/mmm", "property": "magnetic ground state among collinear orders", "method": {"name": "r²SCAN", "program": "dft", "known_error": "On metals of V to Ni other than oxides and halides in our tests, it told rightly whether a magnet has a net moment or is an antiferromagnet in 82 of 96, made strong magnets' net moments 14% too large on average, and gave moments to 13 of 22 that have no magnetic order. Its competing phases and elements may have used any of our builds. Put on one zero, their energies agreed within 0.13 meV per atom in nine of ten, but about one magnetic run in fifty ended in another state."}, "notes": ["The moments are spins alone, and a site's is that within a sphere whose radius is about 0.4 of its atom's shortest bond.", "A label such as Co1 counts that element's sites, in the structure's order.", "The polarisation is averaged over about 0.1 eV.", "Moments that are too large can reverse the polarisation's sign, as they do in iron.", "In our tests r²SCAN made most magnetic metals' net moments too large, a few by over half. A weak moment can be several times too large, and even a large one may not be real."], "caution": "Some of these results are doubtful; see the notes after them.", "values": {"magnetic_order": "ferrimagnetic", "kind_of_order_is_decided_in_this_method": false, "net_moment_μB_per_formula_unit": 2.71, "magnetisation_T": 0.1, "site_moments_μB": {"Co1": 0.7, "Co2": [0.71, -0.71]}, "spin_polarisation_at_fermi_level_percent": 0, "list_of_orders": [{"order": "parallel spins", "energy_meV_per_magnetic_atom": 0}, {"order": "the ground state's order (spins opposed in none of the Co1–Co1 pairs at 2.70 Å, none at 4.80 Å, all of the Co2–Co2 pairs at 5.48 Å and half of the Co1–Co2 pairs at 5.48 Å)", "energy_meV_per_magnetic_atom": 0.3}, {"order": "spins opposed in none of the Co1–Co1 pairs at 2.70 Å, all at 4.80 Å, none of the Co2–Co2 pairs at 5.48 Å and half of the Co1–Co2 pairs at 5.48 Å", "energy_meV_per_magnetic_atom": 0.5}, {"order": "spins opposed in all of the Co1–Co1 pairs at 2.70 Å, none at 4.80 Å, all of the Co2–Co2 pairs at 5.48 Å and none of the Co1–Co2 pairs at 5.48 Å (0.2 μB on Co)", "energy_meV_per_magnetic_atom": 116}]}, "structure": {"cell": {"a": 3.818, "c": 21.24}, "sites": [["Ca", "1a", 0, 0, 0], ["La", "1b", 0, 0, 0.5], ["La", "2h", 0.5, 0.5, 0.2427], ["Co", "4i", 0, 0.5, 0.113], ["Co", "4i", 0, 0.5, 0.3711], ["P", "2g", 0, 0, 0.1649], ["P", "2g", 0, 0, 0.3192], ["P", "2h", 0.5, 0.5, 0.0611], ["P", "2h", 0.5, 0.5, 0.4228]], "relaxed_in": "r²SCAN", "starting_structure": "a guess, made by putting other elements into another crystal's structure, and relaxing or resizing it with learned potentials"}, "ground_state": {"method": "r²SCAN", "program": "dft", "energy_above_hull_meV_per_atom": 0}, "notes_on_the_results": {"notes": ["By their coarse meshes of k-points, the list's energies can be several meV off.", "The magnetic order is undecided, since the lowest states are too close to rank with confidence. One of them has a net moment of 5.5 μB per formula unit, and the values are for another. Spins are parallel out to 5.40 Å, and opposed in all of the Co2–Co2 pairs at 5.48 Å and in half of the Co1–Co2 pairs at 5.48 Å.", "This is the lowest state found from 60 collinear starts. The list's distances and energies, per Co, are from rougher runs with fewer k-points, on the structure relaxed from parallel spins. With the full k-points, and relaxed only where that promised a gain, this state lies 0.2 meV per Co below parallel spins. Relaxing this order promised next to no gain, so its structure is the one to which the parallel start relaxed. The list leaves out further states, from +0.6 up."]}}